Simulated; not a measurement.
{"formula": "Mg4As3", "space_group": "I-43d", "property": "orbital make-up of the electronic states", "method": {"name": "r²SCAN, with Löwdin's projections of the states", "program": "our DFT code", "known_error": "In our tests on 61 crystals, our DFT code and VASP agreed within 0.05 eV on a centre and 1 point on a share nine times in ten, but another choice of orbitals often changes a share by 10 to 60% of itself, and typically moves a centre by 0.1 eV, or by 0.3 for an early metal's d and 0.7 for a metal's p."}, "notes": ["Our DFT code projects the states on free atoms' orbitals, made orthogonal by Löwdin's method, and our own script averages over energy, so counts and shares are approximate.", "A shell's centre is the mean energy of the middle 80% of its filled states, over all its element's atoms, and its marks are the means around their 10% and 90% points. Its count includes its share of the bonds, so a formally empty shell has one too.", "Energies are from the Fermi level, and states are counted down to −17 eV. A shell may have gaps between its marks, so its centre is a mean and needn't be a level. Weight in a distant band can pull a mark far out, and the centre too.", "Densities of states are of both spins, and are converged to about 5%, except beside narrow peaks and in dips. Those at the Fermi level are averaged over about 0.1 eV, so beside a steep edge they take in its tail.", "The rest of the states lies in shells that aren't named, such as most elements' outer s, or in no orbital, as between the atoms. Most metals' empty p shells aren't projected on, so their neighbours' counts and shares take in part of that weight."], "structure": {"cell": {"a": 8.154}, "sites": [["Mg", "16c", 0.0766, 0.0766, 0.0766], ["As", "12a", 0.375, 0, 0.25]], "relaxed_in": "r²SCAN", "starting_structure": "a guess, made by putting other elements into another crystal's structure, and relaxing or resizing it with learned potentials"}, "values": {"filled_shells": {"As 4s": {"electrons_per_atom": 1.8, "centre_eV": -10.41, "lower_mark_eV": -11.3, "upper_mark_eV": -7.0}, "As 4p": {"electrons_per_atom": 4.8, "centre_eV": -2.31, "lower_mark_eV": -4.6, "upper_mark_eV": -0.4}}, "states_at_the_fermi_level_per_eV_per_atom": 0.83, "mean_states_per_eV_per_atom_in_ranges_from_the_fermi_level": {"−1.5 to 0 eV": 0.57, "−0.3 to 0 eV": 0.65, "0 to 0.3 eV": 0.47, "0 to 1.5 eV": 0.097}, "shares_at_the_fermi_level_percent": {"As 4p": 92, "the rest": 8}, "states_at_the_fermi_level_per_eV_per_atom_of_its_element": {"As 4s": 0.008, "As 4p": 1.77}}, "ground_state": {"method": "r²SCAN", "program": "our DFT code", "energy_above_hull_meV_per_atom": 176, "magnetic_order": "none"}, "notes_on_the_results": {"notes": ["Within 1.5 eV of the Fermi level the density of states, per eV and atom and averaged over about 0.1 eV, is highest (0.85) at −0.05 eV. It stays above half of that from −1.58 to +0.18 eV, which reaches beyond those 1.5 eV. Unaveraged, it is under 0.002, as in a gap or a very light band, from about +0.39 to +1.69 eV."]}, "run_times": {"this_property": ["Our DFT code, r²SCAN single point with density of states (14 atoms, 6×6×6 k-mesh, 12×12×12 k-mesh for the density of states): 13 s on 16 vCPUs (AMD EPYC)."]}}